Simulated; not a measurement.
{"material": "P6₃/mmc V₂GaC(0001) on P3₁21 Te(10-10)", "family": "metals on semiconductors and insulators", "design": {"substrate": "Te", "film": "V2GaC", "fit": 1}, "method": "One abrupt interface between two stoichiometric slabs in vacuum, at 0 K, with the film strained to the substrate. Indices are on the axes of each space group's standard setting. Each crystal was relaxed beforehand in r²SCAN+rVV10 in VASP. The learned potential PET-MAD ranked its faces and endings, and with D3 chose the arrangement, and but for magnetic metals and some other magnets set the film's thinning and inner displacements and each slab's far face, which DFT holds as they are. r²SCAN+rVV10 in our DFT code (PAW, 480 eV, dipole correction) relaxed up to 6 Å on each side of the interface, and the same atoms of each slab alone, for up to three pairs of endings. The values are those of the pair with the highest work of separation less the cost of its two cuts, which is the potential's less what the bare slabs gain in DFT. Band edges are those of the unstrained bulk crystals in HSE06, plus any spin–orbit shift from r²SCAN in VASP, lined up by the atoms' potentials in each slab's middle, and followed to the interface along any field there.", "check_against_measurements": {"summary": "The barriers were compared with published measurements on 249 pairs, whatever face was measured and with a pair's two barriers related by its measured gap, and were 0.45 eV off for electrons and 0.53 for holes (root mean square), with the largest misses on wide gaps. Their differences between two substrates under one metal beat predicting none, though for electrons only narrowly without the gaps of over 5 eV, but those between two metals on one substrate didn't: they were 0.44 eV off against 0.38, though 70% of those measured at 0.2 eV or more had the right sign. The works were compared with those of 62 pairs, mostly from liquid drops on ceramics or glass and then raised by 28% (the median by which the solid metals' calculated surface energies exceed their liquids' measured surface tensions), and were 0.76 J/m² too high on average, most of all on nitrides, SiC and diamond, and their differences were worse than predicting none (1.04 against 0.54 J/m²). The dipole is unchecked. Where two metals' barriers were calculated to differ by 0.65 eV or more, the measured difference was typically a third of that, so a ranking of metals is the calculation's, and may not hold in real contacts. The 25 electron barriers that were calculated at 0.6 eV or less, with 1.5 eV or more for holes, were 0.5 eV too low on average. About a fifth of the library was added after this comparison: most of its magnets, ordered alloys and semimetals, every crystal of over 24 atoms, and those with Pr, Nd or a noble gas. Eleven electron barriers with those metals, seven of them Cr's, were then 0.77 eV off, or 0.43 without Cr on BN, which was 2.2 eV too low. Three more were stopped unfinished.", "properties": {"electron barrier": {"bar": "missed, with an error in a change of substrate of 0.63 eV, against a bar of 0.40 and 1.31 for predicting no change", "least_change_taken_as_resolved": "0.65 eV"}, "hole barrier": {"bar": "missed, with an error in a change of substrate of 0.80 eV, against a bar of 0.40 and 1.71 for predicting no change", "least_change_taken_as_resolved": "0.8 eV"}}, "failed": {"a barrier's change between two metals on one substrate": "an error of 0.44 eV, against a bar of 0.40 and 0.38 for predicting no change", "work of separation": "an error in a change of 1.04 J/m², against a bar of 0.45 and 0.54 for predicting no change"}}, "known_limit": "Against measurements of liquid metals on crystals with a gap, this method's works of separation did worse than predicting no change. They are those of ideal, clean faces, and can be many times the measured ones, above all on diamond, SiC and nitrides.", "warnings": ["Nothing tests how far the two crystals would react in time, or whether this interface could be grown. Other faces, endings or oxygen contents can give very different values."], "caution": "Some of these results are doubtful; see the notes after them.", "substrate": {"formula": "Te", "space_group": "P3_121", "lattice_lengths_A": [4.467, 4.467, 5.95], "face": "(10-10)", "cells_in_the_ending": 1, "outer_planes_before_relaxing": "Te, Te at 1.0 Å, Te at 2.1 Å", "hse06_gap_eV": 0.41, "r2scan_rvv10_gap_without_spin_orbit_coupling_eV": 0.34, "spin_orbit_coupling_included": true, "bare_ionisation_energy_eV": 4.7, "bare_electron_affinity_eV": 4.29}, "film": {"formula": "V2GaC", "space_group": "P6_3/mmc", "lattice_lengths_A": [2.912, 2.912, 12.758], "face": "(0001)", "cells_in_the_ending": 1, "outer_planes_before_relaxing": "V, C at 1.1 Å, V at 2.2 Å", "on_the_relaxed_bare_face": "each element's outermost atom lies at a depth of 0.0 Å for V, 1.0 Å for C and 4.3 Å for Ga", "note": "The lattice lengths are the unstrained crystal's, and the bare levels the strained film's.", "bare_work_function_eV": 4.85}, "fit": "11 cells of V₂GaC(0001) on 3 of Te(10-10), with [14-50] along [1-21-3], in 79.7 Å² and 142 atoms; the film is strained by +2.2% and −3.5% in the plane and +0.5% along its normal", "values": {"electron_barrier_eV": 0.24, "hole_barrier_eV": 0.17, "work_of_separation_J_per_m2": 3.27, "shortest_distance_across_A": 2.53, "interface_dipole_eV": 0.32}, "standard_errors": {"electron_barrier_eV": 0.2, "hole_barrier_eV": 0.2, "interface_dipole_eV": 0.2}, "definitions": {"electron_barrier_eV": "The substrate's conduction edge less the Fermi level.", "hole_barrier_eV": "The Fermi level less the substrate's valence edge.", "work_of_separation_J_per_m2": "The energy to part the interface into two relaxed slabs, with the film still strained.", "shortest_distance_across_A": "The shortest distance between an atom of the substrate and one of the film.", "interface_dipole_eV": "How far joining raises the film's levels against the substrate's, from where a common vacuum level puts them.", "standard_errors": "Rough allowances for tied endings, a field in a slab, charge in r²SCAN's bands or a semimetal's gap on the k-mesh. They aren't statistical, and leave out the method's own error."}, "search": ["the learned potential PET-MAD, with D3's dispersion, relaxed 32 placings of 2 pairs of endings, and has a work of separation of 3.72 J/m² for this one", "Te ends, before relaxing and in one cell of its face, in Te, Te at 1.0 Å, Te at 2.1 Å", "V₂GaC ends, before relaxing and in one cell of its face, in V, C at 1.1 Å, V at 2.2 Å"], "other_endings": [], "bonding": "shortest distance across 2.53 Å (V–Te, the film's atom first); contacts within 1.17 times their covalent radii and 0.7 Å of both atoms' shortest: V–Te 23.8 per nm² at 2.53–3.22 Å", "structure": {"cell_A": [[4.467, 5.95, 0.0], [-8.933, 5.95, 0.0], [0.0, 0.0, 48.0]], "symbols": "Te Te Te Te Te Te Te Te Te Te Te Te Te Te Te Te Te Te Te Te Te Te Te Te Te Te Te Te Te Te Te Te Te Te Te Te Te Te Te Te Te Te Te Te Te Te Te Te Te Te Te Te Te Te Ga V C V Ga V C V Ga V C V Ga V C V Ga V C V Ga V C V Ga V C V Ga V C V Ga V C V Ga V C V Ga V C V Ga V C V Ga V C V Ga V C V Ga V C V Ga V C V Ga V C V Ga V C V Ga V C V Ga V C V Ga V C V Ga V C V", "substrate_atoms": 54, "positions_from_the_learned_potential_A": [[-1.72, 5.84, 6.7], [-3.4, 7.85, 7.62], [-1.65, 9.83, 8.73], [-3.89, 5.94, 10.62], [-1.18, 7.93, 11.64], [-3.87, 9.92, 12.66], [-1.64, 5.95, 14.48], [-3.42, 7.93, 15.51], [-1.64, 9.92, 16.53], [-3.87, 5.95, 18.35], [-1.18, 7.93, 19.37], [-3.87, 9.92, 20.4], [-1.64, 5.95, 22.22], [-3.42, 7.93, 23.24], [-5.66, 4.48, 24.5], [-4.26, 6.74, 25.56], [-1.44, 6.43, 28.42], [-4.78, 8.8, 28.45], [-6.18, 5.84, 6.7], [1.07, 1.9, 7.62], [2.82, 3.88, 8.73], [-8.36, 5.94, 10.62], [-5.65, 7.93, 11.64], [0.59, 3.97, 12.66], [-6.11, 5.95, 14.48], [1.05, 1.98, 15.51], [2.83, 3.97, 16.53], [-8.34, 5.95, 18.35], [-5.65, 7.93, 19.37], [0.59, 3.97, 20.4], [-6.11, 5.95, 22.22], [1.05, 1.98, 23.24], [3.26, 4.55, 24.56], [0.17, 0.9, 25.58], [-6.94, 5.41, 28.49], [0.83, 3.74, 28.4], [2.75, 5.84, 6.7], [1.07, 7.85, 7.62], [-1.65, 3.88, 8.73], [0.57, 5.94, 10.62], [-1.18, 1.98, 11.64], [-3.87, 3.97, 12.66], [2.83, 5.95, 14.48], [1.05, 7.93, 15.51], [-1.64, 3.97, 16.53], [0.59, 5.95, 18.35], [-1.18, 1.98, 19.37], [-3.87, 3.97, 20.4], [2.83, 5.95, 22.22], [1.05, 7.93, 23.24], [-1.2, 4.52, 24.52], [0.16, 6.82, 25.58], [2.47, 7.12, 28.49], [-3.9, 3.96, 28.44], [-1.22, 6.22, 41.3], [-1.62, 7.84, 39.2], [-2.85, 6.76, 38.1], [-1.23, 6.21, 36.98], [-1.63, 7.82, 34.87], [-1.21, 6.19, 32.71], [-2.85, 6.77, 31.63], [-1.62, 7.85, 30.56], [0.81, 4.05, 41.3], [0.41, 5.68, 39.2], [-0.82, 4.59, 38.1], [0.8, 4.05, 36.98], [0.37, 5.67, 34.87], [0.76, 4.09, 32.73], [-0.83, 4.59, 31.54], [0.42, 5.66, 30.39], [-6.09, 7.84, 41.3], [2.44, 3.52, 39.2], [1.21, 2.43, 38.1], [-6.11, 7.84, 36.98], [2.39, 3.53, 34.88], [-6.13, 7.86, 32.82], [1.19, 2.46, 31.68], [2.46, 3.48, 30.56], [-0.41, 8.92, 41.3], [-5.28, 4.6, 39.2], [-2.04, 9.46, 38.1], [-0.42, 8.92, 36.98], [-5.28, 4.58, 34.88], [-0.42, 8.91, 32.76], [-2.04, 9.48, 31.66], [-5.29, 4.63, 30.58], [1.62, 6.76, 41.3], [-3.25, 2.43, 39.2], [-0.01, 7.3, 38.1], [1.61, 6.75, 36.98], [-3.27, 2.42, 34.87], [1.55, 6.73, 32.75], [-0.01, 7.3, 31.57], [-3.21, 2.48, 30.56], [-5.28, 10.54, 41.3], [3.25, 6.22, 39.2], [2.02, 5.14, 38.1], [-5.29, 10.54, 36.98], [3.21, 6.21, 34.88], [-5.3, 10.52, 32.8], [2.02, 5.13, 31.63], [3.3, 6.22, 30.69], [-3.25, 8.38, 41.3], [-3.65, 10.01, 39.2], [-4.88, 8.92, 38.1], [-3.26, 8.38, 36.98], [-3.67, 9.99, 34.89], [-3.24, 8.37, 32.79], [-4.87, 8.91, 31.73], [-3.66, 10.02, 30.58], [-4.06, 5.67, 41.3], [-4.47, 7.3, 39.2], [-5.69, 6.22, 38.1], [-4.08, 5.67, 36.98], [-4.48, 7.29, 34.89], [-4.06, 5.68, 32.78], [-5.7, 6.24, 31.71], [-4.5, 7.35, 30.59], [-2.03, 3.51, 41.3], [-2.44, 5.14, 39.2], [-3.66, 4.05, 38.1], [-2.05, 3.51, 36.98], [-2.44, 5.14, 34.87], [-2.03, 3.53, 32.75], [-3.67, 4.06, 31.71], [-2.5, 5.13, 30.52], [-0.0, 1.35, 41.3], [-0.41, 2.98, 39.2], [-1.63, 1.89, 38.1], [-0.02, 1.34, 36.98], [-0.43, 2.99, 34.88], [-0.01, 1.37, 32.83], [-1.64, 1.87, 31.73], [-0.42, 2.9, 30.53], [-6.91, 5.13, 41.3], [-7.31, 6.76, 39.2], [-4.07, 11.63, 38.1], [-6.92, 5.13, 36.98], [-7.33, 6.75, 34.9], [-6.9, 5.12, 32.83], [-8.49, 5.67, 31.74], [-7.3, 6.76, 30.63]], "relaxed_positions_A": [[-1.72, 5.84, 6.7], [-3.4, 7.85, 7.62], [-1.65, 9.83, 8.73], [-3.89, 5.94, 10.62], [-1.18, 7.93, 11.64], [-3.87, 9.92, 12.66], [-1.64, 5.95, 14.48], [-3.42, 7.93, 15.51], [-1.64, 9.92, 16.53], [-3.87, 5.95, 18.35], [-1.18, 7.93, 19.37], [-3.87, 9.92, 20.4], [-1.64, 5.95, 22.22], [-3.42, 7.93, 23.24], [-5.76, 4.36, 24.39], [-4.14, 6.65, 25.49], [-1.39, 6.44, 28.42], [-4.78, 8.81, 28.46], [-6.18, 5.84, 6.7], [1.07, 1.9, 7.62], [2.82, 3.88, 8.73], [-8.36, 5.94, 10.62], [-5.65, 7.93, 11.64], [0.59, 3.97, 12.66], [-6.11, 5.95, 14.48], [1.05, 1.98, 15.51], [2.83, 3.97, 16.53], [-8.34, 5.95, 18.35], [-5.65, 7.93, 19.37], [0.59, 3.97, 20.4], [-6.11, 5.95, 22.22], [1.05, 1.98, 23.24], [3.17, 4.41, 24.42], [0.28, 0.8, 25.52], [-6.95, 5.38, 28.51], [0.85, 3.68, 28.43], [2.75, 5.84, 6.7], [1.07, 7.85, 7.62], [-1.65, 3.88, 8.73], [0.57, 5.94, 10.62], [-1.18, 1.98, 11.64], [-3.87, 3.97, 12.66], [2.83, 5.95, 14.48], [1.05, 7.93, 15.51], [-1.64, 3.97, 16.53], [0.59, 5.95, 18.35], [-1.18, 1.98, 19.37], [-3.87, 3.97, 20.4], [2.83, 5.95, 22.22], [1.05, 7.93, 23.24], [-1.32, 4.36, 24.39], [0.25, 6.72, 25.5], [2.37, 7.06, 28.5], [-3.85, 4.01, 28.46], [-1.2, 6.22, 41.28], [-1.6, 7.85, 39.19], [-2.83, 6.76, 38.08], [-1.21, 6.22, 36.97], [-1.64, 7.82, 34.87], [-1.2, 6.21, 32.73], [-2.84, 6.78, 31.63], [-1.61, 7.85, 30.57], [0.83, 4.06, 41.28], [0.43, 5.69, 39.19], [-0.8, 4.6, 38.08], [0.82, 4.06, 36.97], [0.36, 5.68, 34.87], [0.78, 4.09, 32.74], [-0.81, 4.59, 31.57], [0.45, 5.68, 30.41], [-6.07, 7.84, 41.28], [2.46, 3.52, 39.19], [1.23, 2.44, 38.08], [-6.09, 7.84, 36.97], [2.38, 3.53, 34.88], [-6.1, 7.86, 32.82], [1.21, 2.46, 31.69], [2.48, 3.5, 30.57], [-0.39, 8.93, 41.28], [-5.26, 4.6, 39.19], [-2.02, 9.47, 38.08], [-0.4, 8.92, 36.97], [-5.3, 4.59, 34.88], [-0.41, 8.92, 32.77], [-2.02, 9.48, 31.64], [-5.27, 4.66, 30.56], [1.64, 6.76, 41.28], [-3.23, 2.44, 39.19], [0.01, 7.31, 38.08], [1.63, 6.76, 36.97], [-3.28, 2.42, 34.87], [1.58, 6.73, 32.75], [0.0, 7.31, 31.59], [-3.2, 2.49, 30.55], [-5.26, 10.55, 41.28], [3.27, 6.23, 39.19], [2.04, 5.14, 38.08], [-5.27, 10.55, 36.97], [3.19, 6.22, 34.88], [-5.28, 10.54, 32.8], [2.03, 5.14, 31.62], [3.33, 6.22, 30.68], [-3.23, 8.39, 41.28], [-3.63, 10.01, 39.19], [-4.86, 8.93, 38.08], [-3.24, 8.38, 36.97], [-3.69, 10.0, 34.89], [-3.22, 8.38, 32.79], [-4.86, 8.92, 31.73], [-3.65, 10.02, 30.58], [-4.04, 5.68, 41.28], [-4.45, 7.31, 39.19], [-5.67, 6.22, 38.08], [-4.06, 5.68, 36.97], [-4.5, 7.3, 34.88], [-4.05, 5.69, 32.77], [-5.69, 6.25, 31.7], [-4.49, 7.37, 30.6], [-2.01, 3.52, 41.28], [-2.42, 5.15, 39.19], [-3.64, 4.06, 38.08], [-2.03, 3.51, 36.97], [-2.46, 5.14, 34.86], [-2.04, 3.52, 32.77], [-3.65, 4.07, 31.7], [-2.45, 5.14, 30.54], [0.02, 1.35, 41.28], [-0.39, 2.98, 39.19], [-1.61, 1.9, 38.08], [0.0, 1.35, 36.97], [-0.44, 2.99, 34.88], [0.0, 1.37, 32.83], [-1.62, 1.88, 31.72], [-0.41, 2.91, 30.57], [-6.89, 5.14, 41.28], [-7.29, 6.77, 39.19], [-4.05, 11.63, 38.08], [-6.9, 5.14, 36.97], [-7.34, 6.75, 34.89], [-6.89, 5.13, 32.8], [-8.48, 5.69, 31.74], [-7.29, 6.78, 30.63]], "largest_force_eV_per_A": 0.035}, "notes_on_the_results": {"warnings": ["The Fermi level has reached r²SCAN's own conduction band, whose carriers hold it back, so the barriers are less sure. The edges are read just behind the relaxed atoms.", "The joined cell has rearranged, moving an atom of Te in Te by 3.2 Å, and another search could end elsewhere."]}, "run_times": ["structure search with the learned potential PET-MAD and D3 (142 atoms): 281 s on 16 vCPUs (AMD EPYC).", "r²SCAN+rVV10 potentials and edges of a bulk crystal in our DFT code (3 atoms): 4 s on 16 vCPUs (AMD EPYC).", "HSE06 band edges of a bulk crystal in our DFT code (3 atoms): 7 s on 16 vCPUs (AMD EPYC).", "r²SCAN+rVV10 relaxation of a slab in our DFT code, 3 runs (54 to 142 atoms): 55 to 329 s each on 16 vCPUs (Intel Xeon).", "r²SCAN+rVV10 single point of a slab in our DFT code, 3 runs (54 to 142 atoms): 33 to 430 s each on 16 vCPUs (AMD EPYC, Intel Xeon)."]}